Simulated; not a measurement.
{"formula": "AgTaO2(SeO3)", "space_group": "Pbcm", "property": "Bader charges", "method": {"name": "r²SCAN, with Bader's analysis of the density", "program": "our DFT code", "known_error": "In our tests on over 100 crystals, our DFT code's and VASP's mean charges of an element differed by 0.01 e in the median, and by about 0.3 e at most, in perchlorates, where our DFT code's match a calculation with all the electrons."}, "notes": ["Sites are numbered by element in the order of the structure's list, and are given only where an element's atoms differ by 0.05 e or more.", "A Bader charge is not an oxidation state: in a salt it's usually smaller, and in an alloy it also counts how the atoms share the space.", "Our own script averages the atoms' charges, and gives any maximum of the density on a bond between two like atoms of a non-metal or metalloid to those atoms.", "The values leave out spin–orbit coupling.", "The remaining notes are on the crystal's structure and ground state.", "r²SCAN puts Cu's and Ag's filled d levels too high, so such a compound's gap is typically 0.8 to 1.5 eV too narrow, and can close."], "values": {"mean_charges_e": {"Ag": 0.7, "Ta": 3.07, "Se": 2.1, "O": -1.17}, "charges_of_unlike_sites_e": {"O1": -1.2, "O2": -1.1, "O3": -1.22, "O4": -1.17}, "mean_basin_volumes_Å3": {"Ag": 19.3, "Ta": 9.2, "Se": 15.1, "O": 14.2}}, "structure": {"cell": {"a": 3.862, "b": 21.504, "c": 5.514}, "sites": [["Ag", "4d", 0.0365, 0.0247, 0.25], ["Ta", "4d", 0.0854, 0.1891, 0.25], ["Se", "4d", 0.3907, 0.3883, 0.25], ["O", "4c", 0.1088, 0.25, 0], ["O", "4d", 0.4546, 0.4651, 0.25], ["O", "4d", 0.3981, 0.6776, 0.25], ["O", "8e", 0.0983, 0.1165, 0.5103]], "relaxed_in": "r²SCAN", "starting_structure": "a guess, made by putting other elements into another crystal's structure, and relaxing or resizing it with learned potentials"}, "ground_state": {"method": "r²SCAN", "program": "our DFT code", "energy_above_hull_meV_per_atom": 0, "magnetic_order": "none"}, "run_times": {"this_property": ["Our DFT code, r²SCAN single point with Bader charges (32 atoms, 80 k-points): 24 s on 16 vCPUs (AMD EPYC)."]}}